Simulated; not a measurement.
{"material": "C2/c MgGeO₃(010) on Cc BiScO₃(010)", "family": "junctions of semiconductors and insulators", "design": {"substrate": "BiScO3", "film": "MgGeO3", "fit": 1}, "method": "One abrupt interface between two stoichiometric slabs in vacuum, at 0 K, with the film strained to the substrate. Indices are on the axes of each space group's standard setting. Each crystal was relaxed beforehand in r²SCAN+rVV10 in VASP. The learned potential PET-MAD ranked its faces and endings, and with D3 chose the arrangement, and but for magnetic metals and some other magnets set the film's thinning and inner displacements and each slab's far face, which DFT holds as they are. r²SCAN+rVV10 in our DFT code (PAW, 480 eV, dipole correction) relaxed up to 6 Å on each side of the interface, and the same atoms of each slab alone, for up to three pairs of endings. The values are those of the pair with the highest work of separation less the cost of its two cuts, which is the potential's less what the bare slabs gain in DFT. That pair's bare substrate is then looked up in a table, made once beforehand, of the slabs that this library's calculations relaxed for the same cut of that face. The lowest in the same cell and on the same k-mesh is taken, unless one on another mesh, or in a smaller cell that tiles this one, is clearly lower. Any with more paired anions is passed over. The table's slab is run as it stands, in this cell and on this k-mesh, and here it's 0.11 J/m² lower than the search's own. So the work of separation, the substrate's bare levels and the dipole are that slab's. The bare film is the search's own, and may not be its lowest. The field that carries the joined cell's band edges to the interface is still fitted with the search's own slab. Band edges are those of the unstrained bulk crystals in HSE06, plus any spin–orbit shift, lined up by the atoms' potentials in each slab's middle, and followed to the interface along any field there. The spin–orbit shifts of BiScO₃ are HSE06's own, on that build. They're how far the whole zone's edges move, against the mean potential, when the coupling is turned on. The spin–orbit shifts of MgGeO₃ are from r²SCAN in VASP.", "check_against_measurements": {"summary": "The valence offsets were compared with published measurements on 103 pairs, whatever face was measured, and the conduction offsets on 40, many of them derived from measured gaps. They were 0.91 and 0.93 eV off (root mean square). Half of the valence offsets were within 0.38 eV, but 19 missed by over 1 eV, and the worst by 3.9 eV. Sorted afterwards, those with a face that is said to be made neutral by a partly filled plane, or with a warning of a field, did no better than predicting no change, and those with a gap of over 6 eV were about 1.2 eV off. The work and the dipole are unchecked. About a fifth of the library was added after this comparison: most of its magnets, ordered alloys and semimetals, every crystal of over 24 atoms, and those with Pr, Nd or a noble gas.", "properties": {"valence offset": {"bar": "missed, with a mean error in a change of 0.92 eV, against a bar of 0.35 and 1.76 for predicting no change", "least_change_taken_as_resolved": "0.95 eV"}, "conduction offset": {"bar": "missed, with a mean error in a change of 0.70 eV, against a bar of 0.35 and 1.42 for predicting no change", "least_change_taken_as_resolved": "0.95 eV"}}}, "warnings": ["Nothing tests how far the two crystals would react in time, or whether this interface could be grown. Other faces, endings or oxygen contents can give very different values."], "caution": "Some of these results are doubtful; see the notes after them.", "substrate": {"formula": "BiScO3", "space_group": "Cc", "lattice_lengths_A": [9.855, 5.791, 10.05], "face": "(010)", "cells_in_the_ending": 1, "outer_planes_before_relaxing": "O₄, Bi₂O₂ at 0.9 Å, Sc₄ at 1.3 Å, Bi₂O₂ at 1.7 Å", "on_the_relaxed_bare_face": "each element's outermost atom lies at a depth of 0.0 Å for Bi, 0.4 Å for O and 1.5 Å for Sc", "hse06_gap_eV": 3.52, "r2scan_rvv10_gap_without_spin_orbit_coupling_eV": 3.1, "spin_orbit_coupling_included": true, "bare_ionisation_energy_eV": 6.45, "bare_electron_affinity_eV": 2.93}, "film": {"formula": "MgGeO3", "space_group": "C2/c", "lattice_lengths_A": [9.559, 8.865, 5.145], "face": "(010)", "cells_in_the_ending": 1, "outer_planes_before_relaxing": "MgO₂, MgGe₂O₄ at 1.4 Å, MgGe₂O₄ at 2.9 Å (the cut goes through a plane of Mg₂O₄, and leaves it partly filled, with MgO₂)", "on_the_relaxed_bare_face": "each element's outermost atom lies at a depth of 0.0 Å for O, 0.4 Å for Mg and 1.3 Å for Ge", "note": "The lattice lengths are the unstrained crystal's, and the bare levels the strained film's.", "hse06_gap_eV": 4.59, "r2scan_rvv10_gap_without_spin_orbit_coupling_eV": 3.4, "spin_orbit_coupling_included": true, "bare_ionisation_energy_eV": 8.05, "bare_electron_affinity_eV": 3.46}, "fit": "2 cells of MgGeO₃(010) on 1 of BiScO₃(010), with [101] along [100], in 94.0 Å² and 340 atoms; the film is strained by +0.1% and −2.9% in the plane and +1.4% along its normal", "values": {"valence_offset_eV": -0.25, "conduction_offset_eV": 0.82, "work_of_separation_J_per_m2": 0.95, "shortest_distance_across_A": 1.76, "interface_dipole_eV": 1.35, "alignment": "straddling (type I), with the lower conduction edge in BiScO₃ and the higher valence edge in BiScO₃"}, "standard_errors": {}, "definitions": {"valence_offset_eV": "The film's valence edge less the substrate's.", "conduction_offset_eV": "The film's conduction edge less the substrate's.", "work_of_separation_J_per_m2": "The energy to part the interface into two relaxed slabs, with the film still strained.", "shortest_distance_across_A": "The shortest distance between an atom of the substrate and one of the film.", "interface_dipole_eV": "How far joining raises the film's levels against the substrate's, from where a common vacuum level puts them."}, "search": ["the learned potential PET-MAD, with D3's dispersion, relaxed 32 placings, and has a work of separation of 1.07 J/m² for this one, against its own bare slabs", "BiScO₃ ends, before relaxing and in one cell of its face, in O₄, Bi₂O₂ at 0.9 Å, Sc₄ at 1.3 Å, Bi₂O₂ at 1.7 Å", "MgGeO₃ ends, before relaxing and in one cell of its face, in MgO₂, MgGe₂O₄ at 1.4 Å, MgGe₂O₄ at 2.9 Å (the cut goes through a plane of Mg₂O₄, and leaves it partly filled, with MgO₂)"], "other_endings": [], "bonding": "shortest distance across 1.76 Å (Ge–O, the film's atom first); contacts within 1.17 times their covalent radii and 0.7 Å of both atoms' shortest: Ge–O 1.1 per nm² at 1.76 Å, Mg–O 4.3 per nm² at 1.98–2.15 Å, O–Sc 2.1 per nm² at 2.04–2.17 Å, O–Bi 2.1 per nm² at 2.15–2.21 Å", "structure": {"cell_A": [[9.855, 0.0, 0.0], [3.164, 9.539, 0.0], [0.0, 0.0, 57.6]], "symbols": "O O O O O O Bi Bi Sc Sc Sc Sc Bi Bi O O O O O O O O O O O O Bi Bi Sc Sc Sc Sc Bi Bi O O O O O O O O O O O O Bi Bi Sc Sc Sc Sc Bi Bi O O O O O O O O O O O O Bi Bi Sc Sc Sc Sc Bi Bi O O O O O O O O O O O O Bi Bi Sc Sc Sc Sc Bi Bi O O O O O O O O O O O O Bi Bi Sc Sc Sc Sc Bi Bi O O O O O O O O O O O O Bi Bi Sc Sc Sc Sc Bi Bi O O O O O O O O Mg Ge Ge Mg O O O O O O O O Mg Ge Ge Mg O O O O Mg Ge Ge Mg O O O O O O O O Mg Ge Ge Mg O O O O Mg Ge Ge Mg O O O O O O O O Mg Ge Ge Mg O O O O Mg Ge Ge Mg O O O O O O O O Mg Ge Ge Mg O O O O Mg Ge Ge Mg O O O O O O O O Mg Ge Ge Mg O O O O Mg Ge Ge Mg O O O O O O O O Mg Ge Ge Mg O O O O Mg Ge Ge Mg O O O O O O O O Mg Ge Ge Mg O O O O Mg Ge Ge Mg O O O O O O O O Mg Ge Ge Mg O O O O Mg Ge Ge Mg O O O O O O O O Mg Ge Ge Mg O O O O Mg Ge Ge Mg O O O O O O O O Mg Ge Ge Mg O O", "substrate_atoms": 140, "positions_from_the_learned_potential_A": [[7.74, 7.41, 7.26], [2.59, 7.51, 7.31], [5.26, 9.18, 7.63], [6.7, 0.19, 7.6], [3.4, 2.34, 8.06], [6.53, 4.52, 8.31], [7.87, 9.28, 8.11], [4.43, 7.35, 8.15], [4.74, 3.57, 8.78], [7.9, 6.06, 8.64], [1.8, 1.29, 8.71], [11.24, 8.62, 8.45], [7.83, 2.64, 8.85], [11.28, 4.93, 8.97], [9.55, 0.69, 8.95], [10.02, 6.95, 9.05], [3.65, 4.88, 9.79], [9.03, 4.47, 9.45], [5.85, 2.31, 9.85], [1.3, 2.96, 9.97], [3.16, 7.68, 10.04], [7.55, 7.34, 10.2], [10.59, 9.2, 10.47], [2.15, 0.26, 10.42], [8.32, 2.32, 11.02], [11.11, 5.44, 11.1], [9.8, 0.09, 11.01], [9.66, 7.33, 11.16], [9.81, 3.66, 11.42], [3.26, 6.06, 11.46], [6.54, 1.27, 11.52], [6.41, 8.46, 11.55], [3.12, 2.5, 11.79], [6.53, 4.78, 11.89], [4.63, 0.48, 11.9], [5.16, 6.8, 11.94], [8.57, 4.82, 12.7], [3.68, 4.45, 12.72], [1.12, 2.53, 12.73], [6.08, 2.87, 12.77], [7.66, 7.64, 13.11], [2.7, 7.3, 13.15], [5.27, 9.22, 13.16], [6.99, 0.05, 13.18], [3.53, 2.05, 13.99], [6.17, 5.29, 13.99], [4.95, 0.03, 14.04], [4.72, 7.3, 14.05], [4.84, 3.66, 14.36], [8.11, 6.05, 14.38], [1.6, 1.28, 14.4], [11.35, 8.43, 14.42], [8.06, 2.53, 14.72], [1.6, 4.8, 14.74], [9.52, 0.52, 14.78], [10.04, 6.82, 14.79], [3.64, 4.82, 15.59], [8.61, 4.45, 15.61], [6.05, 2.53, 15.62], [1.15, 2.87, 15.67], [2.73, 7.64, 16.0], [7.63, 7.3, 16.04], [10.19, 9.22, 16.06], [2.06, 0.05, 16.08], [8.46, 2.05, 16.88], [11.1, 5.29, 16.89], [0.02, 0.03, 16.93], [9.65, 7.3, 16.95], [9.77, 3.66, 17.25], [3.18, 6.05, 17.27], [6.53, 1.28, 17.29], [6.43, 8.43, 17.31], [3.14, 2.53, 17.62], [6.53, 4.8, 17.63], [4.59, 0.52, 17.68], [5.11, 6.82, 17.68], [8.57, 4.82, 18.49], [3.68, 4.45, 18.51], [1.12, 2.53, 18.52], [6.08, 2.87, 18.56], [7.66, 7.64, 18.9], [2.7, 7.3, 18.94], [5.27, 9.22, 18.95], [6.99, 0.05, 18.97], [3.53, 2.05, 19.78], [6.17, 5.29, 19.78], [4.95, 0.03, 19.83], [4.72, 7.3, 19.84], [4.84, 3.66, 20.15], [8.11, 6.05, 20.17], [1.6, 1.28, 20.19], [11.35, 8.43, 20.21], [8.06, 2.53, 20.51], [1.6, 4.8, 20.53], [9.52, 0.52, 20.57], [10.04, 6.82, 20.58], [3.64, 4.82, 21.38], [8.61, 4.45, 21.4], [6.05, 2.53, 21.42], [1.15, 2.87, 21.46], [2.75, 7.65, 21.78], [7.61, 7.32, 21.81], [10.21, 9.23, 21.85], [2.06, 0.04, 21.89], [8.45, 2.07, 22.72], [11.13, 5.31, 22.66], [9.86, 0.03, 22.7], [9.61, 7.27, 22.77], [9.79, 3.7, 23.01], [3.19, 6.08, 23.08], [6.49, 1.26, 23.05], [6.44, 8.41, 23.1], [3.25, 2.66, 23.4], [6.52, 4.82, 23.39], [4.59, 0.49, 23.45], [5.15, 6.86, 23.52], [8.6, 5.03, 24.02], [3.73, 4.54, 24.33], [1.22, 2.69, 24.3], [6.01, 2.9, 24.32], [7.73, 7.58, 24.65], [2.86, 7.29, 24.76], [5.61, 9.2, 25.05], [6.93, 0.06, 24.79], [3.59, 2.11, 25.48], [6.25, 5.3, 25.56], [7.9, 9.53, 25.57], [4.85, 7.12, 25.72], [4.81, 3.75, 26.02], [8.37, 5.96, 25.87], [1.53, 1.36, 25.8], [11.48, 8.44, 25.8], [7.9, 2.13, 25.92], [1.61, 4.56, 26.58], [9.55, 0.62, 25.72], [10.16, 6.93, 26.19], [3.79, 5.15, 27.17], [8.77, 4.02, 26.5], [5.83, 2.55, 27.36], [1.58, 2.58, 27.38], [7.45, 4.99, 50.34], [9.08, 2.25, 50.34], [9.06, 6.0, 49.96], [6.52, 4.42, 49.05], [10.01, 2.82, 49.05], [3.34, 3.62, 48.71], [4.85, 4.8, 48.91], [1.83, 2.43, 48.91], [8.13, 7.39, 48.77], [9.99, 4.62, 48.77], [9.17, 2.26, 47.52], [7.36, 4.98, 47.51], [2.56, 4.75, 47.28], [5.7, 7.25, 47.28], [4.13, 6.0, 47.32], [10.75, 5.26, 47.26], [7.37, 6.75, 47.26], [8.27, 3.62, 46.06], [9.83, 4.82, 45.91], [8.29, 7.19, 45.9], [1.78, 2.42, 45.82], [4.9, 4.81, 45.82], [4.92, 8.39, 45.64], [0.84, 2.0, 44.47], [5.84, 5.23, 44.47], [9.06, 6.0, 44.43], [9.04, 2.49, 44.42], [7.5, 4.75, 44.42], [2.44, 4.99, 44.24], [5.82, 7.02, 44.24], [5.03, 4.63, 42.98], [1.65, 2.6, 42.98], [8.29, 7.13, 42.8], [9.83, 4.87, 42.8], [8.27, 3.62, 42.79], [6.63, 7.62, 42.75], [1.63, 4.38, 42.75], [4.13, 6.0, 41.53], [5.7, 7.19, 41.39], [2.56, 4.82, 41.39], [7.49, 4.82, 41.33], [9.05, 2.42, 41.34], [9.06, 6.0, 41.2], [6.56, 4.38, 39.98], [9.97, 2.85, 39.98], [4.92, 8.39, 39.93], [4.9, 4.87, 39.92], [1.78, 2.36, 39.92], [8.16, 7.37, 39.75], [9.96, 4.63, 39.75], [9.17, 2.25, 38.48], [7.37, 4.99, 38.48], [2.57, 4.75, 38.31], [5.69, 7.26, 38.31], [4.13, 6.0, 38.29], [10.77, 5.23, 38.25], [7.35, 6.77, 38.25], [8.27, 3.62, 37.03], [9.84, 4.8, 36.89], [8.28, 7.2, 36.89], [1.77, 2.43, 36.84], [4.91, 4.8, 36.84], [4.92, 8.39, 36.7], [0.84, 2.0, 35.48], [5.84, 5.23, 35.48], [9.06, 6.0, 35.44], [9.04, 2.49, 35.42], [7.5, 4.75, 35.42], [2.44, 4.99, 35.25], [5.82, 7.02, 35.25], [5.03, 4.63, 33.98], [1.65, 2.6, 33.98], [8.29, 7.13, 33.81], [9.83, 4.87, 33.81], [8.27, 3.62, 33.8], [6.63, 7.62, 33.76], [1.63, 4.38, 33.75], [4.15, 6.04, 32.48], [5.73, 7.2, 32.38], [2.63, 4.78, 32.43], [7.49, 4.71, 32.23], [8.99, 2.34, 32.45], [9.03, 6.04, 32.23], [6.58, 4.24, 30.87], [10.05, 2.77, 31.22], [4.86, 8.44, 30.67], [4.96, 4.82, 30.85], [1.86, 2.33, 31.14], [8.13, 7.29, 30.53], [9.95, 4.6, 31.07], [9.64, 2.35, 29.61], [7.35, 4.87, 29.35], [2.61, 4.61, 29.59], [5.53, 7.1, 29.17], [4.1, 5.77, 29.18], [10.93, 5.26, 29.78], [7.17, 6.65, 29.15], [8.7, 3.59, 28.43], [10.12, 5.04, 28.27], [7.98, 7.09, 27.69], [5.87, 0.22, 50.34], [10.66, 7.02, 50.34], [7.48, 1.23, 49.96], [8.1, 9.19, 49.05], [11.6, 7.59, 49.05], [4.92, 8.39, 48.71], [3.26, 0.03, 48.91], [3.42, 7.2, 48.91], [6.55, 2.62, 48.77], [11.57, 9.38, 48.77], [10.75, 7.03, 47.52], [5.78, 0.21, 47.51], [4.14, 9.52, 47.28], [4.12, 2.48, 47.28], [2.55, 1.23, 47.32], [9.17, 0.49, 47.26], [5.78, 1.98, 47.26], [9.85, 8.39, 46.06], [8.25, 0.05, 45.91], [6.71, 2.42, 45.9], [3.36, 7.19, 45.82], [3.32, 0.04, 45.82], [3.34, 3.62, 45.64], [2.43, 6.77, 44.47], [4.26, 0.46, 44.47], [7.48, 1.23, 44.43], [10.62, 7.26, 44.42], [9.08, 9.52, 44.42], [0.86, 0.22, 44.24], [4.24, 2.25, 44.24], [6.61, 9.4, 42.98], [3.23, 7.37, 42.98], [6.71, 2.36, 42.8], [8.25, 0.1, 42.8], [9.85, 8.39, 42.79], [5.05, 2.85, 42.75], [3.22, 9.15, 42.75], [2.55, 1.23, 41.53], [4.12, 2.42, 41.39], [0.98, 0.05, 41.39], [5.91, 0.05, 41.33], [10.63, 7.19, 41.34], [7.48, 1.23, 41.2], [8.14, 9.15, 39.98], [11.56, 7.62, 39.98], [3.34, 3.62, 39.93], [3.32, 0.1, 39.92], [3.36, 7.13, 39.92], [6.58, 2.6, 39.75], [11.54, 9.4, 39.75], [10.75, 7.02, 38.48], [5.79, 0.22, 38.48], [4.15, 9.52, 38.31], [4.11, 2.49, 38.31], [2.55, 1.23, 38.29], [9.18, 0.46, 38.25], [5.77, 2.0, 38.25], [9.85, 8.39, 37.03], [8.25, 0.03, 36.89], [6.7, 2.43, 36.89], [3.35, 7.2, 36.84], [3.33, 0.03, 36.84], [3.34, 3.62, 36.7], [2.43, 6.77, 35.48], [4.26, 0.46, 35.48], [7.48, 1.23, 35.44], [10.62, 7.26, 35.42], [9.08, 9.52, 35.42], [0.86, 0.22, 35.25], [4.24, 2.25, 35.25], [6.61, 9.4, 33.98], [3.23, 7.37, 33.98], [6.71, 2.36, 33.81], [8.25, 0.1, 33.81], [9.85, 8.39, 33.8], [5.05, 2.85, 33.76], [3.22, 9.15, 33.75], [2.63, 1.09, 32.5], [4.21, 2.32, 32.4], [4.12, 9.53, 32.36], [9.11, 9.46, 32.12], [10.69, 7.24, 32.38], [7.43, 1.21, 32.11], [8.12, 9.09, 30.77], [11.62, 7.83, 31.06], [3.46, 3.5, 31.01], [3.31, 0.02, 30.88], [3.35, 7.14, 30.86], [6.61, 2.5, 30.4], [11.54, 9.53, 30.54], [10.72, 7.0, 29.76], [5.7, 0.1, 29.19], [0.95, 0.08, 29.01], [3.97, 2.33, 29.38], [2.05, 1.77, 29.16], [9.09, 0.44, 28.87], [5.58, 1.9, 28.98], [9.88, 7.64, 28.1], [11.59, 8.63, 27.82], [8.06, 1.64, 28.02]], "relaxed_positions_A": [[7.74, 7.41, 7.26], [2.59, 7.51, 7.31], [5.26, 9.18, 7.63], [6.7, 0.19, 7.6], [3.4, 2.34, 8.06], [6.53, 4.52, 8.31], [7.87, 9.28, 8.11], [4.43, 7.35, 8.15], [4.74, 3.57, 8.78], [7.9, 6.06, 8.64], [1.8, 1.29, 8.71], [11.24, 8.62, 8.45], [7.83, 2.64, 8.85], [11.28, 4.93, 8.97], [9.55, 0.69, 8.95], [10.02, 6.95, 9.05], [3.65, 4.88, 9.79], [9.03, 4.47, 9.45], [5.85, 2.31, 9.85], [1.3, 2.96, 9.97], [3.16, 7.68, 10.04], [7.55, 7.34, 10.2], [10.59, 9.2, 10.47], [2.15, 0.26, 10.42], [8.32, 2.32, 11.02], [11.11, 5.44, 11.1], [9.8, 0.09, 11.01], [9.66, 7.33, 11.16], [9.81, 3.66, 11.42], [3.26, 6.06, 11.46], [6.54, 1.27, 11.52], [6.41, 8.46, 11.55], [3.12, 2.5, 11.79], [6.53, 4.78, 11.89], [4.63, 0.48, 11.9], [5.16, 6.8, 11.94], [8.57, 4.82, 12.7], [3.68, 4.45, 12.72], [1.12, 2.53, 12.73], [6.08, 2.87, 12.77], [7.66, 7.64, 13.11], [2.7, 7.3, 13.15], [5.27, 9.22, 13.16], [6.99, 0.05, 13.18], [3.53, 2.05, 13.99], [6.17, 5.29, 13.99], [4.95, 0.03, 14.04], [4.72, 7.3, 14.05], [4.84, 3.66, 14.36], [8.11, 6.05, 14.38], [1.6, 1.28, 14.4], [11.35, 8.43, 14.42], [8.06, 2.53, 14.72], [1.6, 4.8, 14.74], [9.52, 0.52, 14.78], [10.04, 6.82, 14.79], [3.64, 4.82, 15.59], [8.61, 4.45, 15.61], [6.05, 2.53, 15.62], [1.15, 2.87, 15.67], [2.73, 7.64, 16.0], [7.63, 7.3, 16.04], [10.19, 9.22, 16.06], [2.06, 0.05, 16.08], [8.46, 2.05, 16.88], [11.1, 5.29, 16.89], [0.02, 0.03, 16.93], [9.65, 7.3, 16.95], [9.77, 3.66, 17.25], [3.18, 6.05, 17.27], [6.53, 1.28, 17.29], [6.43, 8.43, 17.31], [3.14, 2.53, 17.62], [6.53, 4.8, 17.63], [4.59, 0.52, 17.68], [5.11, 6.82, 17.68], [8.57, 4.82, 18.49], [3.68, 4.45, 18.51], [1.12, 2.53, 18.52], [6.08, 2.87, 18.56], [7.66, 7.64, 18.9], [2.7, 7.3, 18.94], [5.27, 9.22, 18.95], [6.99, 0.05, 18.97], [3.53, 2.05, 19.78], [6.17, 5.29, 19.78], [4.95, 0.03, 19.83], [4.72, 7.3, 19.84], [4.84, 3.66, 20.15], [8.11, 6.05, 20.17], [1.6, 1.28, 20.19], [11.35, 8.43, 20.21], [8.06, 2.53, 20.51], [1.6, 4.8, 20.53], [9.52, 0.52, 20.57], [10.04, 6.82, 20.58], [3.64, 4.82, 21.38], [8.61, 4.45, 21.4], [6.05, 2.53, 21.42], [1.15, 2.87, 21.46], [2.74, 7.65, 21.79], [7.62, 7.31, 21.82], [10.2, 9.23, 21.84], [2.06, 0.04, 21.9], [8.45, 2.07, 22.71], [11.13, 5.3, 22.66], [9.86, 0.04, 22.7], [9.62, 7.27, 22.76], [9.8, 3.7, 23.02], [3.18, 6.08, 23.09], [6.49, 1.26, 23.05], [6.44, 8.41, 23.1], [3.27, 2.64, 23.41], [6.52, 4.82, 23.39], [4.59, 0.48, 23.45], [5.15, 6.86, 23.52], [8.58, 5.02, 24.01], [3.71, 4.53, 24.34], [1.22, 2.67, 24.29], [5.98, 2.9, 24.3], [7.72, 7.57, 24.66], [2.86, 7.28, 24.77], [5.61, 9.19, 25.04], [6.93, 0.04, 24.79], [3.6, 2.1, 25.49], [6.24, 5.29, 25.56], [7.92, 9.52, 25.57], [4.86, 7.12, 25.72], [4.82, 3.75, 26.03], [8.36, 5.95, 25.88], [1.55, 1.36, 25.81], [11.48, 8.44, 25.8], [7.92, 2.13, 25.92], [1.61, 4.57, 26.59], [9.56, 0.61, 25.72], [10.15, 6.93, 26.19], [3.77, 5.14, 27.17], [8.77, 4.02, 26.51], [5.82, 2.56, 27.37], [1.58, 2.58, 27.38], [7.45, 4.99, 50.35], [9.07, 2.25, 50.35], [9.05, 6.0, 49.97], [6.52, 4.42, 49.06], [10.01, 2.82, 49.06], [3.34, 3.62, 48.72], [4.84, 4.8, 48.92], [1.83, 2.43, 48.92], [8.12, 7.39, 48.78], [9.98, 4.62, 48.78], [9.17, 2.26, 47.53], [7.36, 4.98, 47.53], [2.55, 4.76, 47.29], [5.7, 7.25, 47.29], [4.13, 6.0, 47.33], [10.75, 5.26, 47.27], [7.36, 6.75, 47.27], [8.26, 3.62, 46.07], [9.82, 4.82, 45.92], [8.28, 7.19, 45.92], [1.78, 2.42, 45.83], [4.89, 4.82, 45.83], [4.92, 8.39, 45.66], [0.84, 2.0, 44.48], [5.83, 5.24, 44.48], [9.06, 6.0, 44.44], [9.04, 2.49, 44.43], [7.49, 4.75, 44.43], [2.44, 4.99, 44.25], [5.82, 7.02, 44.26], [5.03, 4.63, 42.99], [1.64, 2.6, 42.99], [8.28, 7.13, 42.81], [9.83, 4.87, 42.82], [8.26, 3.62, 42.8], [6.62, 7.62, 42.76], [1.63, 4.38, 42.76], [4.13, 6.0, 41.54], [5.7, 7.19, 41.4], [2.56, 4.82, 41.4], [7.49, 4.82, 41.35], [9.04, 2.42, 41.35], [9.05, 6.0, 41.21], [6.56, 4.38, 39.99], [9.97, 2.85, 39.99], [4.92, 8.39, 39.94], [4.9, 4.87, 39.93], [1.77, 2.36, 39.93], [8.15, 7.37, 39.76], [9.95, 4.63, 39.76], [9.16, 2.25, 38.49], [7.36, 4.99, 38.49], [2.57, 4.75, 38.32], [5.69, 7.26, 38.32], [4.13, 6.0, 38.31], [10.76, 5.24, 38.27], [7.35, 6.77, 38.26], [8.26, 3.62, 37.04], [9.83, 4.8, 36.91], [8.28, 7.2, 36.9], [1.77, 2.43, 36.85], [4.91, 4.8, 36.85], [4.92, 8.39, 36.71], [0.84, 2.0, 35.49], [5.83, 5.24, 35.49], [9.06, 6.0, 35.45], [9.04, 2.49, 35.44], [7.49, 4.75, 35.44], [2.44, 4.99, 35.26], [5.82, 7.02, 35.26], [5.03, 4.63, 33.99], [1.64, 2.6, 34.0], [8.28, 7.13, 33.82], [9.83, 4.87, 33.82], [8.26, 3.62, 33.81], [6.62, 7.62, 33.77], [1.63, 4.38, 33.77], [4.15, 6.04, 32.49], [5.73, 7.21, 32.38], [2.63, 4.78, 32.44], [7.49, 4.71, 32.24], [8.98, 2.34, 32.46], [9.03, 6.04, 32.24], [6.58, 4.24, 30.88], [10.05, 2.77, 31.24], [4.86, 8.44, 30.69], [4.95, 4.82, 30.85], [1.85, 2.34, 31.15], [8.13, 7.29, 30.53], [9.93, 4.6, 31.07], [9.63, 2.35, 29.62], [7.35, 4.88, 29.36], [2.6, 4.6, 29.58], [5.52, 7.11, 29.17], [4.09, 5.78, 29.2], [10.92, 5.26, 29.79], [7.17, 6.66, 29.16], [8.7, 3.6, 28.44], [10.12, 5.05, 28.28], [7.98, 7.08, 27.69], [5.87, 0.22, 50.35], [10.66, 7.02, 50.35], [7.47, 1.23, 49.97], [8.1, 9.19, 49.06], [11.59, 7.59, 49.06], [4.92, 8.39, 48.72], [3.26, 0.03, 48.92], [3.41, 7.2, 48.92], [6.54, 2.62, 48.78], [11.57, 9.39, 48.78], [10.75, 7.03, 47.53], [5.78, 0.21, 47.53], [4.13, 9.53, 47.29], [4.12, 2.48, 47.29], [2.54, 1.23, 47.33], [9.16, 0.49, 47.27], [5.78, 1.98, 47.27], [9.85, 8.39, 46.07], [8.24, 0.05, 45.92], [6.7, 2.42, 45.92], [3.36, 7.19, 45.83], [3.31, 0.05, 45.83], [3.33, 3.62, 45.66], [2.42, 6.77, 44.48], [4.25, 0.47, 44.48], [7.47, 1.23, 44.44], [10.62, 7.26, 44.43], [9.08, 9.52, 44.43], [0.85, 0.22, 44.25], [4.23, 2.25, 44.26], [6.61, 9.4, 42.99], [3.23, 7.37, 42.99], [6.7, 2.36, 42.81], [8.24, 0.11, 42.82], [9.85, 8.39, 42.8], [5.04, 2.85, 42.76], [3.21, 9.15, 42.76], [2.54, 1.23, 41.54], [4.11, 2.42, 41.4], [0.98, 0.05, 41.4], [5.91, 0.05, 41.35], [10.62, 7.19, 41.35], [7.47, 1.23, 41.21], [8.14, 9.15, 39.99], [11.55, 7.62, 39.99], [3.34, 3.62, 39.94], [3.32, 0.1, 39.93], [3.36, 7.13, 39.93], [6.57, 2.6, 39.76], [11.53, 9.4, 39.76], [10.75, 7.02, 38.49], [5.78, 0.22, 38.49], [4.15, 9.52, 38.32], [4.11, 2.49, 38.32], [2.55, 1.23, 38.31], [9.18, 0.47, 38.27], [5.77, 2.0, 38.26], [9.85, 8.39, 37.04], [8.25, 0.03, 36.91], [6.7, 2.43, 36.9], [3.35, 7.2, 36.85], [3.32, 0.03, 36.85], [3.34, 3.62, 36.71], [2.42, 6.77, 35.49], [4.25, 0.47, 35.49], [7.47, 1.23, 35.45], [10.62, 7.26, 35.44], [9.08, 9.52, 35.44], [0.85, 0.22, 35.26], [4.23, 2.25, 35.26], [6.61, 9.4, 33.99], [3.23, 7.37, 34.0], [6.7, 2.36, 33.82], [8.24, 0.11, 33.82], [9.85, 8.39, 33.81], [5.04, 2.85, 33.77], [3.21, 9.15, 33.77], [2.63, 1.09, 32.51], [4.21, 2.32, 32.4], [4.11, 9.53, 32.37], [9.11, 9.47, 32.13], [10.69, 7.25, 32.39], [7.43, 1.21, 32.12], [8.12, 9.1, 30.78], [11.61, 7.83, 31.07], [3.45, 3.5, 31.02], [3.3, 0.02, 30.88], [3.35, 7.14, 30.86], [6.61, 2.5, 30.4], [11.54, 9.54, 30.54], [10.73, 7.0, 29.76], [5.69, 0.11, 29.2], [0.96, 0.08, 29.0], [3.96, 2.33, 29.39], [2.04, 1.78, 29.17], [9.09, 0.44, 28.87], [5.57, 1.9, 28.99], [9.88, 7.63, 28.1], [11.59, 8.63, 27.83], [8.07, 1.65, 28.01]], "largest_force_eV_per_A": 0.058}, "notes_on_the_results": {"warnings": ["MgGeO₃'s bare levels, and so the dipole, are those of its partly filled plane, and may be far from a real surface's. So may the line-up, where the crystals hardly bond.", "The joined cell has rearranged, moving an atom of O in MgGeO₃ by 1.6 Å, and another search could end elsewhere.", "Alone, the slab of BiScO₃ has rearranged, moving an atom of Bi by 1.7 Å. Its bare levels are that slab's, and the work is measured against it.", "The method joins the film to the table's slab again only where under 0.5 J/m² of work is left, so this joined cell is the search's own, and may not be the lowest. A lower one would have a higher work, and could have another line-up and dipole.", "The comparison with measurements had each search's own bare slabs and joined cell, so it doesn't test a work that is found this way.", "The comparison with measurements had no search of the whole zone, and took every spin–orbit shift from r²SCAN, so it doesn't test how the edges of BiScO₃ are found here."]}, "run_times": ["structure search with the learned potential PET-MAD and D3 (340 atoms): 1,727 s on 16 vCPUs (AMD EPYC).", "r²SCAN+rVV10 potentials and edges of a bulk crystal in our DFT code, 2 runs (20 atoms): 7 to 12 s each on 16 vCPUs (AMD EPYC).", "HSE06 band edges of a bulk crystal in our DFT code (20 atoms): 8 s on 60 vCPUs (AMD EPYC).", "HSE06 band edges of a bulk crystal in our DFT code (20 atoms): 10 s on 16 vCPUs (AMD EPYC).", "r²SCAN+rVV10 relaxation of a slab in our DFT code, 3 runs (140 to 340 atoms): 90 to 756 s each on 16 vCPUs (Intel Xeon).", "r²SCAN+rVV10 single point of a slab in our DFT code, 3 runs (140 to 340 atoms): 127 to 421 s each on 16 vCPUs (Intel Xeon).", "r²SCAN+rVV10 single point of the table's slab in our DFT code (140 atoms): 72 s on 16 vCPUs (AMD EPYC).", "HSE06 band edges of BiScO₃, at listed points and over the zone, in our DFT code (20 atoms): 48 s on 16 vCPUs (Intel Xeon).", "HSE06 band edges of BiScO₃ over the zone, without and with spin–orbit coupling, each started from r²SCAN, in our DFT code (20 atoms): 552 s on 16 vCPUs (Intel Xeon).", "HSE06 band edges of MgGeO₃, at listed points and over the zone, in our DFT code (20 atoms): 14 s on 16 vCPUs (Intel Xeon)."]}